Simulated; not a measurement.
{"formula": "Fr3Rb(TeO3)2", "space_group": "P-3m1", "property": "relaxed structure and formation energy", "method": {"name": "r²SCAN+rVV10", "program": "dft", "known_error": "On compounds with a large volume per atom in our tests, it missed measured formation enthalpies by 0.06 eV per atom and volumes by 1.7% on average."}, "notes": ["A learned potential took the relaxation's first steps, and DFT finished it. No distortion of lower symmetry was looked for, except any that an order of spins or orbitals brings, so the crystal may be unstable against one.", "The values with spin–orbit coupling rest on a further run, with no atom moved. All the others leave it out.", "The hull is built from a list of measured and predicted phases of these elements, in the same method. Most of those were relaxed by a learned potential and then loosely by DFT, which in a few left the potential's cell as it was.", "A label such as Fr1 counts that element's sites, in the structure's order.", "Nearly all the compounds of Fr from which the hull is built are copies of like elements' compounds, so a missing competing phase is likelier than usual.", "Francium has no stable isotope, so this crystal is radioactive.", "The gap in r²SCAN+rVV10 is typically 20 to 30% too narrow, by our tests."], "values": {"formation_energy_eV_per_atom": -1.634, "energy_above_hull_meV_per_atom": 0, "band_gap_eV": 3.7, "gap_is_direct": false, "least_direct_gap_eV": 3.83, "density_g_per_cm3": 5.93, "volume_Å3_per_atom": 25.8, "magnetic_order": "none", "formation_energy_with_spin_orbit_eV_per_atom": -1.627, "band_gap_with_spin_orbit_eV": 3.68, "least_direct_gap_with_spin_orbit_eV": 3.81, "dimensions_of_bonding": 3, "is_polar": false, "nearest_neighbours_Å": {"Te–O": 1.86, "Rb–O": 2.82, "Fr–O": 3.15}, "neighbours": {"Fr1": "6 O at 3.15 Å, 2 Rb at 4.01 Å and 6 Te at 4.10 Å", "Fr2": "9 O (3 at 3.35 and 6 at 3.40 Å), 5 Te (1 at 3.76, 3 at 4.12 and 1 at 4.26 Å) and 3 Rb at 4.03 Å", "Rb": "6 O at 2.82 Å [RbO₆ octahedron, angles 85 to 95°]", "Te": "3 O at 1.86 Å and 8 Fr at 3.76 to 4.26 Å", "O": "1 Te at 1.86 Å, 1 Rb at 2.82 Å and 4 Fr (1 at 3.15, 1 at 3.35 and 2 at 3.40 Å)"}, "lowest_mixture_of_other_formulas": [{"formula": "FrRbTeO3", "space_group": "P-3m1", "share_of_atoms": 0.5, "formation_energy_eV_per_atom": -1.648, "structure_is_by_analogy": true}, {"formula": "Fr2TeO3", "space_group": "P-3", "share_of_atoms": 0.5, "formation_energy_eV_per_atom": -1.609, "structure_is_by_analogy": true}], "energy_above_that_mixture_meV_per_atom": -5}, "structure": {"cell": {"a": 6.677, "c": 8.019}, "sites": [["Fr", "1a", 0, 0, 0], ["Fr", "2d", "1/3", "2/3", 0.3557], ["Rb", "1b", 0, 0, 0.5], ["Te", "2d", "1/3", "2/3", 0.8243], ["O", "6i", 0.1903, 0.8097, 0.7191]], "relaxed_in": "r²SCAN+rVV10", "before_relaxation": {"source": "a guess, made by putting other elements into another crystal's structure, with its cell estimated from like compounds, by learned potentials and a fit to DFT's volumes", "space_group": "P321", "cell": {"a": 6.834, "c": 8.086}, "sites": [["Fr", "1a", 0, 0, 0], ["Fr", "2d", "1/3", "2/3", 0.357], ["Rb", "1b", 0, 0, 0.5], ["Te", "2d", "1/3", "2/3", 0.8258], ["O", "6g", 0.1824, 0.8028, 0.719]]}}, "notes_on_the_results": {"notes": ["The crystal's relaxation began in space group P321 with 12 atoms in the primitive cell, and ended within 0.03 Å of the higher symmetry of space group P-3m1.", "The formation energy is relative to bcc Fr (a calculated form, as the solid has never been made), bcc Rb, trigonal Te and O₂ molecules.", "No other structure of this formula was found to lie lower.", "No moments survive from a start with parallel spins.", "The band gap is indirect, from L to K. The least direct gap lies at a point near k = (0.36, 0.27, 0.5). Here k is in the reciprocal axes of the conventional cell."]}, "run_times": {"relaxation_and_ground_state": ["The learned potential PET-MAD, first guess at the structure, which DFT may not use (12 atoms): 12 s on 4 vCPUs (AMD EPYC).", "r²SCAN+rVV10 single point, 3 runs (12 atoms): from 27 s (18 k-points) to 75 s (36 k-points, spin-polarised) on 4 vCPUs (Intel Xeon), summing to 2.5 min.", "r²SCAN+rVV10 relaxation (12 atoms, 36 k-points, 15 steps): 7.9 min on 4 vCPUs (Intel Xeon).", "r²SCAN+rVV10 single point with band energies, 3 runs (12 atoms, 36 k-points): from 7 s (bands at 39 k-points) to 11 s (bands at 57 k-points) on 16 vCPUs (AMD EPYC), summing to 26 s.", "r²SCAN+rVV10+SOC single point with band energies (12 atoms, 18 k-points, bands at 11 k-points): 64 s on 16 vCPUs (Intel Xeon).", "Together these used 66 vCPU-minutes."]}}